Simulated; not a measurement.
{"formula": "Ca5Sb2As2", "space_group": "Cmce", "property": "effective masses", "method": {"name": "r²SCAN+rVV10 without spin–orbit coupling or phonons, as the bare bands' conductivity masses, averaged over each edge's carriers at 300 K", "program": "The DFT code and BoltzTraP2 26.3.1"}, "notes": ["A carrier's mass is the harmonic mean over directions.", "The distance to the next band is the least at one k-point, among the states within 0.1 eV of the edge.", "Coordinates of k are in the reciprocal axes of the conventional cell."], "caution": "Some of these results are doubtful; see the notes after them.", "values": {"electron_mass_mₑ": 0.65, "electron_masses_by_direction_mₑ": {"along c": 0.38, "along b": 0.53, "along a": 22}, "electron_density_of_states_mass_mₑ": 4.6, "effective_density_of_conduction_states_at_300_K_per_cm3": 2.5e+20, "conduction_bottom_at": "near k = (0.02, 0.01, 0.47)", "distance_to_the_next_conduction_band_eV": 0.0, "hole_mass_mₑ": 0.67, "hole_masses_by_direction_mₑ": {"along c": 0.42, "along b": 0.59, "along a": 2.5}, "hole_density_of_states_mass_mₑ": 0.83, "effective_density_of_valence_states_at_300_K_per_cm3": 1.9e+19, "valence_top_at": "zone-boundary point k = (1, 0, 0)", "distance_to_the_next_valence_band_eV": 0.28}, "structure": {"cell": {"a": 15.677, "b": 7.915, "c": 7.961}, "sites": [["Ca", "4a", 0, 0, 0], ["Ca", "16g", 0.1527, 0.171, 0.3383], ["Sb", "8f", 0, 0.1252, 0.626], ["As", "8d", 0.198, 0, 0]], "relaxed_in": "r²SCAN+rVV10", "starting_structure": "a guess, made by putting other elements into another crystal's structure, and relaxing or resizing it with learned potentials"}, "ground_state": {"method": "r²SCAN+rVV10", "program": "dft", "energy_above_hull_meV_per_atom": 0, "magnetic_order": "none"}, "notes_on_the_results": {"notes": ["The gap of these bands, 0.44 eV, is well under HSE06's with spin–orbit coupling, 0.74, so their edges may be other states than the real ones, or have other shapes.", "The remaining notes are on the crystal's structure and ground state.", "In r²SCAN+rVV10, a gap as narrow as this crystal's is often half the real one, or less."], "on_the_method": {"known_error": "These bands' gap is far from HSE06's, which our tests don't cover, and a light band's mass can then be off by a factor of two or more."}}, "run_times": {"this_property": ["r²SCAN+rVV10 single point with band energies, 6 runs (18 atoms, 48 k-points): from 14 s (bands at 36 k-points) to 78 s (bands at 320 k-points) on 16 vCPUs (AMD EPYC), summing to 4.3 min.", "r²SCAN+rVV10 single point with band energies (18 atoms, 48 k-points, bands at 1 k-point): 16 s on 4 vCPUs (AMD EPYC).", "BoltzTraP2, band interpolation and Boltzmann transport (18 atoms, 5 bands, 718 irreducible k-points): 20 s on 4 vCPUs (AMD EPYC).", "Together these used 72 vCPU-minutes."]}}